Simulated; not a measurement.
{"series": "Adsorption of W(CO)6 on bixbyite Y₂O₃(111)", "what_changes": "how the surface is ended", "about": "These values are gathered from the members' own records, and the series may have further members that aren't given here. A pair of members is compared in the methods that have both. The methods disagree on it if two put it in opposite orders, each by more than any stated margin, and it's otherwise too close to tell if one is within that margin. Signs are counted likewise. A percentage is null where the mean size is within the margin. Agreement between methods doesn't show that they're right.", "quantities": [{"quantity": "adsorption energy, in eV", "methods_and_checks": ["Plane-wave PAW DFT, with one adsorbate in a periodic slab's cell. A learned potential proposed the poses, r²SCAN+rVV10 relaxed the best, and the other functionals took its lowest structure, which they relaxed again on metals and left as it was elsewhere, so another form may be lower in them. Each value is for the lowest structure found in which the adsorbate stays whole, counted from the clean slab and the free adsorbate, and is negative for binding. A member that reacted in every start, or in effect in its lowest structure, is missing. Reactions weren't searched for and no barrier was calculated, so a member with no remark on a lower product may be only metastable too. Members can also differ in their cell, as each one's coverage shows, and unlike surfaces in their slab's thickness and in how fully they're ended."], "members": [{"member": "bare bixbyite Y₂O₃(111)", "note": "0.5 per nm²; O bonded to the surface's Y at 2.37 Å; its class is unchecked against measurements", "r²SCAN+rVV10": -2.13, "rev-vdW-DF2": -1.73, "RPBE-D3": -1.31, "HSE06-D3": -2.28, "ωB97M-V": -2.06}, {"member": "fluorinated bixbyite Y₂O₃(111), with 3.1 bridging F per nm²", "note": "0.5 per nm²; O bonded to the surface's Y at 2.35 Å; its class is unchecked against measurements", "r²SCAN+rVV10": -1.3, "rev-vdW-DF2": -0.87, "RPBE-D3": -0.35, "HSE06-D3": -1.38, "ωB97M-V": -1.19}, {"member": "hydroxylated bixbyite Y₂O₃(111), with 3.1 bridging OH per nm²", "note": "0.5 per nm²; O bonded to the surface's Y at 2.37 Å, hydrogen-bonded; its class is unchecked against measurements", "r²SCAN+rVV10": -1.63, "rev-vdW-DF2": -1.28, "RPBE-D3": -1.06, "HSE06-D3": -1.88, "ωB97M-V": -1.45}], "agreement": {"margin": 0.05, "all methods": {"on_each_member's_sign": {"agree": 3, "disagree": 0}, "on_each_pair's_order": {"agree": 3, "disagree": 0}}, "rev-vdW-DF2 against r²SCAN+rVV10": {"on_each_member's_sign": {"agree": 3, "disagree": 0}, "on_each_pair's_order": {"agree": 3, "disagree": 0}, "mean_difference": 0.393, "mean_absolute_difference_as_percent_of_the_mean_size": 23.3, "mean_absolute_difference_in_changes_between_members_as_percent_of_their_mean_size": 9.6}, "RPBE-D3 against r²SCAN+rVV10": {"on_each_member's_sign": {"agree": 3, "disagree": 0}, "on_each_pair's_order": {"agree": 3, "disagree": 0}, "mean_difference": 0.78, "mean_absolute_difference_as_percent_of_the_mean_size": 46.2, "mean_absolute_difference_in_changes_between_members_as_percent_of_their_mean_size": 45.8}, "HSE06-D3 against r²SCAN+rVV10": {"on_each_member's_sign": {"agree": 3, "disagree": 0}, "on_each_pair's_order": {"agree": 3, "disagree": 0}, "mean_difference": -0.16, "mean_absolute_difference_as_percent_of_the_mean_size": 9.5, "mean_absolute_difference_in_changes_between_members_as_percent_of_their_mean_size": 20.5}, "ωB97M-V against r²SCAN+rVV10": {"on_each_member's_sign": {"agree": 3, "disagree": 0}, "on_each_pair's_order": {"agree": 3, "disagree": 0}, "mean_difference": 0.12, "mean_absolute_difference_as_percent_of_the_mean_size": 7.1, "mean_absolute_difference_in_changes_between_members_as_percent_of_their_mean_size": 13.3}}}]}